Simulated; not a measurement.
{"formula": "Fe2VTe4", "space_group": "C2/m", "property": "orbital make-up of the electronic states", "method": {"name": "r²SCAN, with Löwdin's projections of the states", "program": "our DFT code", "known_error": "In our tests on 61 crystals, our DFT code and VASP agreed within 0.05 eV on a centre and 1 point on a share nine times in ten, but another choice of orbitals often changes a share by 10 to 60% of itself, and typically moves a centre by 0.1 eV, or by 0.3 for an early metal's d and 0.7 for a metal's p."}, "notes": ["Our DFT code projects the states on free atoms' orbitals, made orthogonal by Löwdin's method, and our own script averages over energy, so counts and shares are approximate.", "A shell's centre is the mean energy of the middle 80% of its filled states, over all its element's atoms, and its marks are the means around their 10% and 90% points. Its count includes its share of the bonds, so a formally empty shell has one too.", "Energies are from the Fermi level, and states are counted down to −12 eV, or −17 for V 3d, Te 5s and Te 5p. A shell may have gaps between its marks, so its centre is a mean and needn't be a level. Weight in a distant band can pull a mark far out, and the centre too.", "Densities of states are of both spins, and are converged to about 5%, except beside narrow peaks and in dips. Those at the Fermi level are averaged over about 0.1 eV, so beside a steep edge they take in its tail.", "The rest of the states lies in shells that aren't named, such as most elements' outer s, or in no orbital, as between the atoms. Most metals' empty p shells aren't projected on, so their neighbours' counts and shares take in part of that weight.", "These states are calculated without spin–orbit coupling, which would split Te 5p.", "The remaining notes are on the crystal's structure and ground state.", "r²SCAN can give a metal moments that are too large, or that the real one lacks, and can choose the wrong order."], "caution": "The crystal's structure or ground state is in some doubt; see the notes after the results.", "values": {"filled_shells": {"Fe 3d": {"electrons_per_atom": 6.6, "centre_eV": -3.49, "lower_mark_eV": -5.0, "upper_mark_eV": -1.0}, "V 3d": {"electrons_per_atom": 3.9, "centre_eV": -1.61, "lower_mark_eV": -4.1, "upper_mark_eV": -0.5}, "Te 5s": {"electrons_per_atom": 1.9, "centre_eV": -11.63, "lower_mark_eV": -12.5, "upper_mark_eV": -8.0}, "Te 5p": {"electrons_per_atom": 4.5, "centre_eV": -3.2, "lower_mark_eV": -5.4, "upper_mark_eV": -1.2}}, "states_at_the_fermi_level_per_eV_per_atom": 0.46, "mean_states_per_eV_per_atom_in_ranges_from_the_fermi_level": {"−1.5 to 0 eV": 0.63, "−0.3 to 0 eV": 0.35, "0 to 0.3 eV": 0.53, "0 to 1.5 eV": 0.84}, "shares_at_the_fermi_level_percent": {"Te 5p": 37, "Fe 3d": 36, "V 3d": 22, "Te 5s": 1, "the rest": 3}, "states_at_the_fermi_level_per_eV_per_atom_of_its_element": {"Fe 3d": 0.58, "V 3d": 0.72, "Te 5s": 0.009, "Te 5p": 0.3}}, "structure": {"cell": {"a": 16.49, "b": 3.707, "c": 7.823, "beta": 130.48}, "sites": [["Fe", "4i", 0.2278, 0, 0.3306], ["V", "2a", 0, 0, 0], ["Te", "4i", 0.1194, 0, 0.47], ["Te", "4i", 0.3755, 0, 0.0069]], "relaxed_in": "r²SCAN", "starting_structure": "a guess, made by putting other elements into a known structure and scaling its cell"}, "ground_state": {"method": "r²SCAN", "program": "our DFT code", "energy_above_hull_meV_per_atom": 70, "magnetic_order": "antiferromagnetic"}, "notes_on_the_results": {"notes": ["Within 1.5 eV of the Fermi level the density of states, per eV and atom and averaged over about 0.1 eV, is highest (1.37) at +1.10 eV. It stays above half of that from +0.33 to +1.28 eV. Within 1.5 eV of the Fermi level it is lowest (0.32) at −0.15 eV.", "The remaining notes are on the crystal's structure and ground state.", "The crystal's relaxation moved far from the starting structure.", "In its magnetic order, a distortion strains the crystal by up to 0.2% and shifts atoms by up to 0.09 Å, which is averaged out in the structure that is given."]}, "run_times": {"this_property": ["Our DFT code, r²SCAN single point with density of states (14 atoms, 180 k-points, 990-point k-mesh for the density of states, spin-polarised): 2.0 min on 16 vCPUs (AMD EPYC)."]}}